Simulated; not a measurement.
{"material": "Pbcn Mo₂C(010) on F-43m AlP(110)", "family": "metals on semiconductors and insulators", "design": {"substrate": "AlP", "film": "Mo2C", "fit": 1}, "method": "One abrupt interface between two stoichiometric slabs in vacuum, at 0 K, with the film strained to the substrate. Indices are on the axes of each space group's standard setting. Each crystal was relaxed beforehand in r²SCAN+rVV10 in VASP. The learned potential PET-MAD ranked its faces and endings, and with D3 chose the arrangement, and but for magnetic metals and some other magnets set the film's thinning and inner displacements and each slab's far face, which DFT holds as they are. r²SCAN+rVV10 in our DFT code (PAW, 480 eV, dipole correction) relaxed up to 6 Å on each side of the interface, and the same atoms of each slab alone, for up to three pairs of endings. The values are those of the pair whose joined cell has the lowest energy in that DFT, once their unlike far faces are allowed for. The joined cells have the same atoms, and what one far face costs more than another is taken from single points of the same method, on slabs as wide as one repeat of the ending, which have those far faces, as the potential relaxed them, under the same top. Band edges are those of the unstrained bulk crystals in HSE06, plus any spin–orbit shift, lined up by the atoms' potentials in each slab's middle, and followed to the interface along any field there.", "check_against_measurements": {"summary": "The barriers were compared with published measurements on 249 pairs, whatever face was measured and with a pair's two barriers related by its measured gap, and were 0.45 eV off for electrons and 0.53 for holes (root mean square), with the largest misses on wide gaps. Their differences between two substrates under one metal beat predicting none, though for electrons only narrowly without the gaps of over 5 eV, but those between two metals on one substrate didn't: they were 0.44 eV off against 0.38, though 70% of those measured at 0.2 eV or more had the right sign. The works were compared with those of 62 pairs, mostly from liquid drops on ceramics or glass and then raised by 28% (the median by which the solid metals' calculated surface energies exceed their liquids' measured surface tensions), and were 0.76 J/m² too high on average, most of all on nitrides, SiC and diamond, and their differences were worse than predicting none (1.04 against 0.54 J/m²). The dipole is unchecked. Where two metals' barriers were calculated to differ by 0.65 eV or more, the measured difference was typically a third of that, so a ranking of metals is the calculation's, and may not hold in real contacts. The 25 electron barriers that were calculated at 0.6 eV or less, with 1.5 eV or more for holes, were 0.5 eV too low on average. About a fifth of the library was added after this comparison: most of its magnets, ordered alloys and semimetals, every crystal of over 24 atoms, and those with Pr, Nd or a noble gas. Eleven electron barriers with those metals, seven of them Cr's, were then 0.77 eV off, or 0.43 without Cr on BN, which was 2.2 eV too low. Three more were stopped unfinished.", "properties": {"electron barrier": {"bar": "missed, with an error in a change of substrate of 0.63 eV, against a bar of 0.40 and 1.31 for predicting no change", "least_change_taken_as_resolved": "0.65 eV"}, "hole barrier": {"bar": "missed, with an error in a change of substrate of 0.80 eV, against a bar of 0.40 and 1.71 for predicting no change", "least_change_taken_as_resolved": "0.8 eV"}}, "failed": {"a barrier's change between two metals on one substrate": "an error of 0.44 eV, against a bar of 0.40 and 0.38 for predicting no change", "work of separation": "an error in a change of 1.04 J/m², against a bar of 0.45 and 0.54 for predicting no change"}}, "known_limit": "Against measurements of liquid metals on crystals with a gap, this method's works of separation did worse than predicting no change. They are those of ideal, clean faces, and can be many times the measured ones, above all on diamond, SiC and nitrides. Our DFT code often warns that a k-mesh, which is shifted off Γ, lacks the crystal's symmetry. For 107 bulk crystals with that warning, the HSE06 gaps were within 0.1 eV of VASP's. Its effect on the slabs is untested.", "warnings": ["Nothing tests how far the two crystals would react in time, or whether this interface could be grown. Other faces, endings or oxygen contents can give very different values."], "caution": "Some of these results are doubtful; see the notes after them.", "substrate": {"formula": "AlP", "space_group": "F-43m", "lattice_lengths_A": [5.464, 5.464, 5.464], "face": "(110)", "cells_in_the_ending": 1, "outer_planes_before_relaxing": "AlP, AlP at 1.9 Å", "on_the_relaxed_bare_face": "each element's outermost atom lies at a depth of 0.0 Å for P and 0.6 Å for Al", "hse06_gap_eV": 2.27, "r2scan_rvv10_gap_without_spin_orbit_coupling_eV": 1.86, "spin_orbit_coupling_included": false, "bare_ionisation_energy_eV": 6.29, "bare_electron_affinity_eV": 4.03}, "film": {"formula": "Mo2C", "space_group": "Pbcn", "lattice_lengths_A": [4.721, 6.046, 5.207], "face": "(010)", "cells_in_the_ending": 1, "outer_planes_before_relaxing": "Mo₂C, Mo₂C at 1.5 Å", "on_the_relaxed_bare_face": "each element's outermost atom lies at a depth of 0.0 Å for C and 0.3 Å for Mo", "note": "The lattice lengths are the unstrained crystal's, and the bare levels the strained film's.", "bare_work_function_eV": 4.18}, "fit": "4 cells of Mo₂C(010) on 5 of AlP(110), with [001] along [001], in 105.5 Å² and 196 atoms; the film is strained by +4.9% and +2.3% in the plane and −3.4% along its normal", "values": {"electron_barrier_eV": 0.79, "hole_barrier_eV": 1.48, "work_of_separation_J_per_m2": 2.63, "shortest_distance_across_A": 1.94, "interface_dipole_eV": -0.63}, "standard_errors": {}, "definitions": {"electron_barrier_eV": "The substrate's conduction edge less the Fermi level.", "hole_barrier_eV": "The Fermi level less the substrate's valence edge.", "work_of_separation_J_per_m2": "The energy to part the interface into two relaxed slabs, with the film still strained.", "shortest_distance_across_A": "The shortest distance between an atom of the substrate and one of the film.", "interface_dipole_eV": "How far joining raises the film's levels against the substrate's, from where a common vacuum level puts them."}, "search": ["the learned potential PET-MAD, with D3's dispersion, relaxed 32 placings of 2 pairs of endings, and has a work of separation of 2.70 J/m² for this one", "AlP ends, before relaxing and in one cell of its face, in AlP, AlP at 1.9 Å", "Mo₂C ends, before relaxing and in one cell of its face, in Mo₂C, Mo₂C at 1.5 Å"], "other_endings": ["in the same DFT with Mo₂C ending in another arrangement of the same planes, which ranks 0.15 J/m² behind: electron barrier 0.83 eV, hole barrier 1.44 eV, dipole −0.46 eV and work of separation 2.80 J/m², with a bare work function of 4.39 eV for Mo₂C and C–Al nearest across (its joined cell's furthest atom, of Al, moved 1.40 Å; less sure, for a rearranged joined cell)"], "bonding": "shortest distance across 1.94 Å (C–Al, the film's atom first); contacts within 1.17 times their covalent radii and 0.7 Å of both atoms' shortest: C–Al 4.7 per nm² at 1.94–2.22 Å, Mo–P 9.5 per nm² at 2.33–2.62 Å, Mo–Al 4.7 per nm² at 2.64–2.91 Å", "structure": {"cell_A": [[0.0, 5.464, 0.0], [-19.317, 0.0, 0.0], [0.0, 0.0, 43.2]], "symbols": "Al P Al P Al P Al P Al P Al P Al P Al P Al P Al P Al P Al P Al P Al P Al P Al P Al P Al P Al P Al P Al P Al P Al P Al P Al P Al P Al P Al P Al P Al P Al P Al P Al P Al P Al P Al P Al P Al P Al P Al P Al P Al P Al P Al P Al P Al P Al P Al P Al P Al P C Mo Mo Mo Mo C C Mo Mo Mo Mo C C Mo Mo Mo Mo C C Mo Mo Mo Mo C C Mo Mo Mo Mo C C Mo Mo Mo Mo C C Mo Mo Mo Mo C C Mo Mo Mo Mo C C Mo Mo Mo Mo C C Mo Mo Mo Mo C C Mo Mo Mo Mo C C Mo Mo Mo Mo C C Mo Mo Mo Mo C C Mo Mo Mo Mo C C Mo Mo Mo Mo C C Mo Mo Mo Mo C", "substrate_atoms": 100, "positions_from_the_learned_potential_A": [[-13.53, 2.33, 7.47], [-15.46, 1.22, 6.86], [-15.45, 0.0, 8.88], [-13.52, 4.1, 8.98], [-13.52, 2.72, 10.92], [-15.45, 1.34, 10.88], [-15.45, 0.0, 12.82], [-13.52, 4.1, 12.82], [-13.52, 2.73, 14.76], [-15.45, 1.37, 14.76], [-15.45, 0.0, 16.69], [-13.52, 4.1, 16.69], [-13.52, 2.73, 18.62], [-15.45, 1.37, 18.62], [-15.46, 5.46, 20.57], [-13.55, 4.06, 20.56], [-13.57, 2.59, 22.41], [-15.51, 1.28, 22.58], [-16.15, 0.17, 24.7], [-13.3, 3.75, 24.39], [-9.66, 2.33, 7.47], [-11.6, 1.22, 6.86], [-11.59, 0.0, 8.88], [-9.66, 4.1, 8.98], [-9.66, 2.72, 10.92], [-11.59, 1.34, 10.88], [-11.59, 0.0, 12.82], [-9.66, 4.1, 12.82], [-9.66, 2.73, 14.76], [-11.59, 1.37, 14.76], [-11.59, 0.0, 16.69], [-9.66, 4.1, 16.69], [-9.66, 2.73, 18.62], [-11.59, 1.37, 18.62], [-11.61, 5.4, 20.52], [-9.65, 4.07, 20.57], [-9.75, 2.66, 22.46], [-11.63, 1.26, 22.46], [-11.81, 0.15, 24.56], [-10.17, 3.8, 24.47], [-5.8, 2.33, 7.47], [-7.73, 1.22, 6.86], [-7.73, 0.0, 8.88], [-5.8, 4.1, 8.98], [-5.79, 2.72, 10.92], [-7.73, 1.34, 10.88], [-7.73, 0.0, 12.82], [-5.8, 4.1, 12.82], [-5.8, 2.73, 14.76], [-7.73, 1.37, 14.76], [-7.73, 0.0, 16.69], [-5.8, 4.1, 16.69], [-5.8, 2.73, 18.62], [-7.73, 1.37, 18.62], [-7.73, 0.0, 20.55], [-5.78, 4.13, 20.55], [-5.77, 2.76, 22.46], [-7.74, 1.39, 22.48], [-7.49, 0.18, 24.47], [-5.83, 4.02, 24.42], [-1.94, 2.33, 7.47], [-3.87, 1.22, 6.86], [-3.86, 0.0, 8.88], [-1.93, 4.1, 8.98], [-1.93, 2.72, 10.92], [-3.86, 1.34, 10.88], [-3.86, 0.0, 12.82], [-1.93, 4.1, 12.82], [-1.93, 2.73, 14.76], [-3.86, 1.37, 14.76], [-3.86, 0.0, 16.69], [-1.93, 4.1, 16.69], [-1.93, 2.73, 18.62], [-3.86, 1.37, 18.62], [-3.84, 0.05, 20.56], [-1.93, 4.17, 20.48], [-1.78, 2.93, 22.43], [-3.76, 1.54, 22.42], [-2.87, 0.68, 24.36], [-1.5, 4.24, 24.44], [-17.39, 2.33, 7.47], [-0.0, 1.22, 6.86], [-0.0, 0.0, 8.88], [-17.39, 4.1, 8.98], [-17.38, 2.72, 10.92], [-19.32, 1.34, 10.88], [0.0, 0.0, 12.82], [-17.39, 4.1, 12.82], [-17.39, 2.73, 14.76], [0.0, 1.37, 14.76], [0.0, 0.0, 16.69], [-17.39, 4.1, 16.69], [-17.39, 2.73, 18.62], [0.0, 1.37, 18.62], [-19.32, 0.01, 20.54], [-17.38, 4.13, 20.49], [-17.39, 2.68, 22.31], [-0.0, 1.4, 22.45], [-0.22, 1.41, 24.81], [-17.5, 3.84, 24.27], [-15.33, 3.82, 36.34], [-16.59, 5.41, 36.06], [-14.09, 2.22, 36.06], [-14.02, 4.77, 34.92], [-16.65, 2.86, 34.92], [-15.34, 1.09, 34.94], [-12.92, 3.82, 33.37], [-14.17, 2.02, 33.37], [-16.51, 0.15, 33.38], [-16.51, 2.85, 31.99], [-14.16, 4.79, 31.99], [-12.92, 1.09, 31.95], [-15.34, 3.82, 30.5], [-16.59, 0.12, 30.42], [-14.09, 2.05, 30.42], [-14.09, 4.78, 29.1], [-16.59, 2.83, 29.11], [-15.34, 1.08, 29.04], [-12.9, 3.84, 27.59], [-14.2, 2.04, 27.54], [-16.49, 0.16, 27.51], [-16.58, 2.73, 26.24], [-14.03, 4.94, 26.25], [-12.9, 1.15, 26.04], [-0.85, 3.82, 36.34], [-2.1, 5.41, 36.06], [-18.92, 2.22, 36.06], [-18.85, 4.77, 34.92], [-2.17, 2.86, 34.92], [-0.85, 1.09, 34.94], [-17.75, 3.82, 33.37], [-19.0, 2.02, 33.37], [-2.02, 0.15, 33.38], [-2.03, 2.85, 31.99], [-18.99, 4.79, 31.99], [-17.75, 1.09, 31.95], [-0.83, 3.81, 30.49], [-2.09, 0.11, 30.42], [-18.92, 2.02, 30.41], [-18.91, 4.74, 29.04], [-2.08, 2.87, 29.08], [-0.85, 1.06, 29.02], [-17.74, 3.73, 27.57], [-19.02, 1.88, 27.45], [-2.03, 0.06, 27.58], [-2.04, 2.69, 26.26], [-18.9, 4.69, 26.14], [-17.74, 1.01, 25.89], [-5.67, 3.82, 36.34], [-6.93, 5.41, 36.06], [-4.43, 2.22, 36.06], [-4.36, 4.77, 34.92], [-7.0, 2.86, 34.92], [-5.68, 1.09, 34.94], [-3.27, 3.82, 33.37], [-4.51, 2.02, 33.37], [-6.85, 0.15, 33.38], [-6.86, 2.85, 31.99], [-4.5, 4.79, 31.99], [-3.26, 1.09, 31.95], [-5.69, 3.82, 30.53], [-6.92, 0.13, 30.45], [-4.44, 2.06, 30.45], [-4.44, 4.76, 29.13], [-6.94, 2.92, 29.1], [-5.68, 1.11, 29.09], [-3.31, 3.82, 27.54], [-4.58, 2.08, 27.58], [-6.82, 0.15, 27.6], [-6.85, 2.76, 26.29], [-4.59, 4.91, 26.3], [-3.38, 1.09, 26.19], [-10.5, 3.82, 36.34], [-11.76, 5.41, 36.06], [-9.26, 2.22, 36.06], [-9.19, 4.77, 34.92], [-11.83, 2.86, 34.92], [-10.51, 1.09, 34.94], [-8.1, 3.82, 33.37], [-9.34, 2.02, 33.37], [-11.68, 0.15, 33.38], [-11.69, 2.85, 31.99], [-9.33, 4.79, 31.99], [-8.09, 1.09, 31.95], [-10.53, 3.83, 30.51], [-11.75, 0.14, 30.44], [-9.26, 2.08, 30.44], [-9.26, 4.78, 29.13], [-11.75, 2.89, 29.09], [-10.48, 1.12, 29.07], [-8.1, 3.85, 27.54], [-9.34, 2.08, 27.57], [-11.63, 0.22, 27.57], [-11.75, 2.81, 26.21], [-9.36, 4.97, 26.33], [-8.1, 1.14, 26.1]], "relaxed_positions_A": [[-13.53, 2.33, 7.47], [-15.46, 1.22, 6.86], [-15.45, 0.0, 8.88], [-13.52, 4.1, 8.98], [-13.52, 2.72, 10.92], [-15.45, 1.34, 10.88], [-15.45, 0.0, 12.82], [-13.52, 4.1, 12.82], [-13.52, 2.73, 14.76], [-15.45, 1.37, 14.76], [-15.45, 0.0, 16.69], [-13.52, 4.1, 16.69], [-13.52, 2.73, 18.62], [-15.45, 1.37, 18.62], [-15.45, 5.47, 20.56], [-13.55, 4.07, 20.55], [-13.56, 2.61, 22.41], [-15.51, 1.29, 22.55], [-16.08, 0.21, 24.69], [-13.28, 3.75, 24.43], [-9.66, 2.33, 7.47], [-11.6, 1.22, 6.86], [-11.59, 0.0, 8.88], [-9.66, 4.1, 8.98], [-9.66, 2.72, 10.92], [-11.59, 1.34, 10.88], [-11.59, 0.0, 12.82], [-9.66, 4.1, 12.82], [-9.66, 2.73, 14.76], [-11.59, 1.37, 14.76], [-11.59, 0.0, 16.69], [-9.66, 4.1, 16.69], [-9.66, 2.73, 18.62], [-11.59, 1.37, 18.62], [-11.61, 5.41, 20.53], [-9.65, 4.08, 20.57], [-9.76, 2.67, 22.46], [-11.63, 1.26, 22.47], [-11.81, 0.2, 24.61], [-10.17, 3.72, 24.55], [-5.8, 2.33, 7.47], [-7.73, 1.22, 6.86], [-7.73, 0.0, 8.88], [-5.8, 4.1, 8.98], [-5.79, 2.72, 10.92], [-7.73, 1.34, 10.88], [-7.73, 0.0, 12.82], [-5.8, 4.1, 12.82], [-5.8, 2.73, 14.76], [-7.73, 1.37, 14.76], [-7.73, 0.0, 16.69], [-5.8, 4.1, 16.69], [-5.8, 2.73, 18.62], [-7.73, 1.37, 18.62], [-7.73, 0.01, 20.56], [-5.78, 4.14, 20.55], [-5.78, 2.78, 22.48], [-7.73, 1.41, 22.48], [-7.49, 0.21, 24.49], [-5.83, 4.02, 24.47], [-1.94, 2.33, 7.47], [-3.87, 1.22, 6.86], [-3.86, 0.0, 8.88], [-1.93, 4.1, 8.98], [-1.93, 2.72, 10.92], [-3.86, 1.34, 10.88], [-3.86, 0.0, 12.82], [-1.93, 4.1, 12.82], [-1.93, 2.73, 14.76], [-3.86, 1.37, 14.76], [-3.86, 0.0, 16.69], [-1.93, 4.1, 16.69], [-1.93, 2.73, 18.62], [-3.86, 1.37, 18.62], [-3.84, 0.06, 20.57], [-1.93, 4.18, 20.49], [-1.78, 2.95, 22.46], [-3.76, 1.56, 22.42], [-2.95, 0.65, 24.38], [-1.52, 4.26, 24.48], [-17.39, 2.33, 7.47], [-0.0, 1.22, 6.86], [-0.0, 0.0, 8.88], [-17.39, 4.1, 8.98], [-17.38, 2.72, 10.92], [-19.32, 1.34, 10.88], [0.0, 0.0, 12.82], [-17.39, 4.1, 12.82], [-17.39, 2.73, 14.76], [0.0, 1.37, 14.76], [0.0, 0.0, 16.69], [-17.39, 4.1, 16.69], [-17.39, 2.73, 18.62], [0.0, 1.37, 18.62], [-19.32, 0.01, 20.55], [-17.38, 4.14, 20.49], [-17.39, 2.7, 22.32], [-0.0, 1.42, 22.45], [-0.18, 1.35, 24.81], [-17.43, 3.83, 24.32], [-15.33, 3.79, 36.43], [-16.59, 5.37, 36.16], [-14.09, 2.19, 36.16], [-14.02, 4.74, 35.01], [-16.66, 2.83, 35.01], [-15.34, 1.05, 35.03], [-12.93, 3.78, 33.46], [-14.17, 1.98, 33.47], [-16.51, 0.12, 33.47], [-16.52, 2.82, 32.08], [-14.16, 4.75, 32.08], [-12.92, 1.05, 32.05], [-15.35, 3.78, 30.57], [-16.59, 0.09, 30.51], [-14.11, 2.0, 30.51], [-14.08, 4.72, 29.18], [-16.61, 2.82, 29.18], [-15.34, 1.03, 29.1], [-12.91, 3.8, 27.65], [-14.23, 2.01, 27.58], [-16.48, 0.09, 27.57], [-16.57, 2.66, 26.3], [-14.05, 4.92, 26.32], [-12.9, 1.13, 26.1], [-0.85, 3.79, 36.43], [-2.1, 5.37, 36.16], [-18.92, 2.19, 36.16], [-18.85, 4.74, 35.01], [-2.17, 2.83, 35.01], [-0.85, 1.05, 35.03], [-17.75, 3.78, 33.46], [-19.0, 1.98, 33.47], [-2.02, 0.12, 33.47], [-2.03, 2.82, 32.08], [-18.99, 4.75, 32.08], [-17.75, 1.05, 32.05], [-0.84, 3.77, 30.56], [-2.08, 0.09, 30.52], [-18.93, 1.97, 30.5], [-18.91, 4.69, 29.12], [-2.12, 2.85, 29.16], [-0.86, 1.03, 29.09], [-17.74, 3.69, 27.61], [-19.04, 1.85, 27.52], [-2.01, 0.04, 27.62], [-2.0, 2.66, 26.31], [-18.9, 4.65, 26.2], [-17.73, 0.95, 25.97], [-5.68, 3.79, 36.43], [-6.93, 5.37, 36.16], [-4.43, 2.19, 36.16], [-4.37, 4.74, 35.01], [-7.0, 2.83, 35.01], [-5.68, 1.05, 35.03], [-3.27, 3.78, 33.46], [-4.51, 1.98, 33.47], [-6.85, 0.12, 33.47], [-6.86, 2.82, 32.08], [-4.5, 4.75, 32.08], [-3.27, 1.05, 32.05], [-5.69, 3.79, 30.59], [-6.92, 0.1, 30.53], [-4.44, 2.02, 30.54], [-4.43, 4.73, 29.2], [-6.95, 2.88, 29.17], [-5.68, 1.07, 29.14], [-3.3, 3.8, 27.59], [-4.59, 2.06, 27.6], [-6.83, 0.15, 27.64], [-6.86, 2.77, 26.35], [-4.55, 4.89, 26.36], [-3.36, 1.09, 26.23], [-10.5, 3.79, 36.43], [-11.76, 5.37, 36.16], [-9.26, 2.19, 36.16], [-9.19, 4.74, 35.01], [-11.83, 2.83, 35.01], [-10.51, 1.05, 35.03], [-8.1, 3.78, 33.46], [-9.34, 1.98, 33.47], [-11.68, 0.12, 33.47], [-11.69, 2.82, 32.08], [-9.33, 4.75, 32.08], [-8.09, 1.05, 32.05], [-10.52, 3.81, 30.58], [-11.76, 0.13, 30.51], [-9.26, 2.05, 30.53], [-9.24, 4.74, 29.19], [-11.75, 2.87, 29.17], [-10.47, 1.1, 29.14], [-8.1, 3.82, 27.59], [-9.35, 2.06, 27.62], [-11.64, 0.2, 27.64], [-11.77, 2.79, 26.26], [-9.36, 4.96, 26.35], [-8.09, 1.14, 26.13]], "largest_force_eV_per_A": 0.061}, "notes_on_the_results": {"warnings": ["The joined cell has rearranged, moving an atom of Al in AlP by 1.4 Å, and another search could end elsewhere.", "The comparison with measurements ranked the pairs of endings by their works of separation less the learned potential's costs of cutting their faces, and wasn't repeated with this ranking."]}, "run_times": ["structure search with the learned potential PET-MAD and D3 (196 atoms): 319 s on 16 vCPUs (Intel Xeon).", "r²SCAN+rVV10 potentials and edges of a bulk crystal in our DFT code (2 atoms): 12 s on 16 vCPUs (AMD EPYC).", "HSE06 band edges of a bulk crystal in our DFT code (2 atoms): 4 s on 16 vCPUs (AMD EPYC).", "r²SCAN+rVV10 relaxation of a slab in our DFT code, 5 runs (96 to 196 atoms): 56 to 1,308 s each on 16 vCPUs (AMD EPYC, Intel Xeon).", "r²SCAN+rVV10 single point of a slab in our DFT code, 5 runs (96 to 196 atoms): 84 to 693 s each on 16 vCPUs (Intel Xeon).", "r²SCAN+rVV10 single points of two or three slabs that differ in their far faces, for the ranking, in our DFT code (24 to 36 atoms): 110 s on 16 vCPUs (Intel Xeon).", "HSE06 band edges of AlP, at listed points and over the zone, in our DFT code (2 atoms): 7 s on 16 vCPUs (Intel Xeon)."]}